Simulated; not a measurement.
{"formula": "Ba4MgSbO8", "space_group": "Cmmm", "property": "magnetic ordering temperature, exchange couplings and magnons", "method": {"name": "r²SCAN linear response, with a classical Monte Carlo", "program": "The DFT code and UppASD 6.0.2"}, "notes": ["These values belong to the calculated collinear order, which may well not be the real one, and another order would have others.", "The spins are turned slightly, with all the electrons free to relax, and the energy is mapped on E = −Σ J e·e over pairs of unit vectors, so a positive J favours parallel spins.", "The Curie–Weiss temperature is much rougher than an ordering temperature, and can have the wrong sign where couplings compete.", "A coupling's neighbours are the number of such pairs that an atom of its first site has, on average.", "An element's sites are numbered as they come in the structure.", "The values leave out spin–orbit coupling.", "The remaining notes are on the crystal's structure and ground state.", "r²SCAN can give a metal moments that are too large, or that the real one lacks, and can choose the wrong order."], "caution": "Some of these results are doubtful; see the notes after them.", "structure": {"cell": {"a": 5.746, "b": 13.477, "c": 5.794}, "sites": [["Ba", "4i", 0, 0.358, 0], ["Ba", "4j", 0, 0.1435, 0.5], ["Mg", "2a", 0, 0, 0], ["Sb", "2c", 0.5, 0, 0.5], ["O", "4i", 0, 0.1592, 0], ["O", "4j", 0, 0.3494, 0.5], ["O", "8o", 0.2559, 0, 0.257]], "relaxed_in": "r²SCAN", "starting_structure": "a guess, made by putting other elements into another crystal's structure, and relaxing or resizing it with learned potentials"}, "values": {"curie_temperature_K": 85, "mean_field_temperature_K": 168, "curie_weiss_temperature_K": 168, "model_keeps_the_order": true, "magnon_bandwidth_meV": 319, "spin_wave_stiffness_meV_Å2": 418, "exchange_stiffness_pJ_per_m": 0.75, "mean_spins_with_what_they_induce_μB": {"O1": 0.5}, "chief_couplings": [{"pair": "O1–O1", "distance_Å": 3.77, "neighbours": 2, "J_meV": 1.2}, {"pair": "O1–O1", "distance_Å": 4.29, "neighbours": 1, "J_meV": 1.8}, {"pair": "O1–O1", "distance_Å": 5.75, "neighbours": 2, "J_meV": 17.8}, {"pair": "O1–O1", "distance_Å": 7.17, "neighbours": 2, "J_meV": 0.7}, {"pair": "O1–O1", "distance_Å": 7.33, "neighbours": 4, "J_meV": 0.31}, {"pair": "O1–O1", "distance_Å": 9.22, "neighbours": 4, "J_meV": 0.13}]}, "ground_state": {"method": "r²SCAN", "program": "dft", "energy_above_hull_meV_per_atom": 0, "magnetic_order": "ferromagnetic", "kind_of_order_is_decided_in_this_method": false}, "notes_on_the_results": {"notes": ["No d or f shell in it has a moment of over 0.25 μB, so the model takes the atoms with the largest moments for its spins. Such moments needn't act as rigid spins, so its temperatures may be far off.", "An oxide or a halide without a gap is often a false metal, whose couplings can be far from the real crystal's.", "In this calculation it is a metal.", "All of one atom's couplings add up to: O1 +43.4 meV. The model fades them out between 12 and 24 Å, and each sum is of the faded ones, though the chief couplings are given whole.", "In the model this order is stable against every small turn, so no spiral, canting or other order lies lower.", "Moments this small change their size as they turn, which the model leaves out, so the temperatures may be wrong by a factor of two or more.", "The magnons are from linear spin-wave theory without anisotropy. Their stiffness is the geometric mean of three principal values that run from 100 to 2300 meV Å². The higher magnons would be broadened by the electrons' spin flips. The model holds these small moments at a fixed size, so its magnons may be far off.", "The response is on a k-mesh of 540 points, with a smearing of 0.1 eV.", "A metal's distant couplings converge slowly. In our test on 142 metals of up to 16 atoms, by the force theorem, a k-mesh 1.5 times as fine, with the couplings faded out by 36 Å, changed the mean-field temperature by a median 1%. It changed those stiffnesses and magnon speeds that we would give as values by a median 3%, and one in ten by over 14%, and it reversed the order's stability against small turns in 9 of the metals.", "The remaining notes are on the crystal's structure and ground state.", "The magnetic order is undecided, since the lowest states are too close to rank with confidence.", "The ground state's Fermi level lies about 0.3 eV below a gap of about 3.7 eV, with 1 hole between them for every 14 atoms. The crystal's carriers and moments are those of holes in its anions' p bands. A functional without exact exchange spreads such holes too far, and so can a hybrid on the same symmetric structure. A real crystal would probably trap them, on single anions or in bonds between two, and not be a magnetic metal."]}, "run_times": {"this_property": ["r²SCAN single point (14 atoms, 72 k-points, spin-polarised, light settings): 15 s on 4 vCPUs (AMD EPYC).", "r²SCAN single point with exchange couplings (14 atoms, 540 k-points, spin-polarised): 13 min on 8 vCPUs (Intel Xeon).", "UppASD, classical Heisenberg Monte Carlo temperature scan with the model's ground state and spin waves (2 spins and 508 couplings per cell, supercells of some thousands of spins): 1.9 min on 2 vCPUs (AMD EPYC).", "Together these used 1.8 vCPU-hours."]}}